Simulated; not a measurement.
{"property": "nucleation of a metal on a surface: a small cluster, flat against heaped", "metal": "Al", "atoms": 5, "substrate": "bare β-Si₃N₄(0001)", "series": ["Al clusters on bare β-Si₃N₄(0001), by the number of atoms", "Clusters of 5 atoms on bare β-Si₃N₄(0001), by the metal", "Clusters of 5 Al atoms, by the substrate"], "slab": "The slab was cut from the bulk crystal, with five atomic planes. Its lowest layers are held at the bulk's places, and their cut bonds are capped with H. Its top was annealed with the learned potential PET-MAD-S 1.6, and r²SCAN+rVV10 then chose among several forms. Its cell has 123 atoms. This is the cleaved face, whose threefold Si and twofold N atoms have states in the gap. The crystal's own narrow channels run straight through the slab, to its held back. So a structure in which the slab's atoms have moved far can count some of that gain as binding.", "method": "Plane-wave PAW DFT, with a dipole correction, a 2×2 k-mesh and 0.03 eV of Gaussian smearing, from which the energies are extrapolated to none. r²SCAN+rVV10 (cutoff 510 eV) chose the structures. PBEsol (510 eV) and rev-vdW-DF2 (510 eV) relaxed those again wherever they give a value, with no wider search. All are on r²SCAN+rVV10's lattice. In the DFT code each final energy had a search for lower electronic states with collinear spins, which doesn't try every magnetic order. There is no spin–orbit, zero-point or thermal term, and no vibrations were calculated. The free atom is in each method's lowest state, which needn't be the real atom's.", "search": "The learned potentials PET-MAD-S v1.6.0 and PET-OMat-S v1.0.0 (with D3) and a third one relaxed 490 random, grown and altered starts, and any that split or came within 4.3 Å of its periodic image was dropped. r²SCAN+rVV10 at 450 eV on a 1×1 k-mesh shifted off Γ began to relax 21 of their low structures, and went on with 2, of which 2 had the full settings. A potential also chose some of the relaxations' steps, but every structure here ends on DFT's own forces (at most 0.06 eV/Å, or 0.08 in the other relaxed methods).", "definitions": "A cluster is heaped if an atom sits on top of others, or stands over 1.2 Å above one and clearly further from the slab, so an upright one counts. Any other is called flat, and can be tilted, puckered or even three-dimensional. Either may be a saddle. One under which a bond of the slab has parted counts apart, as reacted. Reactions, alloying and defects weren't searched for. But for their difference, the energies are of the lower of flat and heaped, and a positive binding is a gain.", "known_errors": "This method missed our own marks against measurements. In r²SCAN+rVV10, dimers' binding on metals had a median error of 47% (0.09 eV; always guessing the measured median gives 34%), too strong in 6 of 14, with the right sign in 10 of 11 changes over 0.1 eV. Lone atoms' binding, nearly all on metals, had a median error of 26% (0.53 eV; always guessing the measured median gives 15%), too strong in 21 of 26, with the right sign in 48 of 62 changes over 0.1 eV. Whether the flat cluster of six is the lower gave the observed wetting in 50 of 59 pairs, and wrongly said 'wets' in 9 and 'does not wet' in 0, while guessing that metals alone are wetted gets 50. No nitride, silica or passivated face was among these. A search of twice the effort from another seed, on 25 random pairs of this sort, ended over 0.1 eV lower for 8 of 129 structures and as much higher for 1 (by at most 1.2 eV, or 11% of that one's binding against free atoms). It found 6 forms that the first hadn't, and missed 3. With a denser mesh (and a metal one layer thicker) or a wider sheet, the binding per atom of 12 clusters of four against free atoms moved by at most 0.09 eV (2%). Heaped less flat moved by at most 0.11 eV (10% of its mean size), but for one case whose new search missed the lowest heap, by 2.0 eV.", "doubts": ["Some of these results are doubtful; see the notes after them."], "energies_eV": {"heaped less flat, for the whole cluster (positive if flat is lower)": {"r²SCAN+rVV10": 0.68, "PBEsol": 0.63}, "binding per atom, against lone adatoms": {"r²SCAN+rVV10": -0.68, "PBEsol": -0.38, "rev-vdW-DF2": -0.27}, "binding of the last atom, against a lone adatom": {"r²SCAN+rVV10": -0.72}, "energy per atom over the bulk metal": {"r²SCAN+rVV10": -0.76, "PBEsol": -0.69, "rev-vdW-DF2": -0.87}, "binding per atom, against free atoms": {"r²SCAN+rVV10": 4.5, "PBEsol": 4.5, "rev-vdW-DF2": 4.22}, "binding against two clusters, of 3 and 2 atoms": {"r²SCAN+rVV10": -0.45, "PBEsol": -0.31, "rev-vdW-DF2": -0.4}}, "agreement_on_the_sign": {"heaped less flat, for the whole cluster (positive if flat is lower)": "all 2 methods agree", "binding per atom, against lone adatoms": "all 3 methods agree"}, "changes_of_form": ["In rev-vdW-DF2 the heaped cluster became flat."], "structures_in_r²SCAN+rVV10": {"surface_cell_ang": [[13.16, 0.0], [-6.58, 11.4]], "flat": {"shape": "planar", "raised_atoms": 0, "distances_between_neighbours_ang": [2.64, 2.7, 3.03, 3.19, 3.21], "each_atom's_nearest_in_the_slab_ang": ["N 1.88", "N 1.94", "N 1.83", "N 1.91", "N 1.82"], "heights_over_the_clean_slab's_highest_atom_but_H_ang": [1.27, 0.94, 1.04, 0.95, 1.04], "largest_move_of_a_slab_atom_but_H_ang": 0.43, "bader_charge_e": 6.45, "atoms'_Hirshfeld_moments_muB": [0.5, 0.1, 0.0, 0.0, 0.0], "moment_of_the_cell_muB": 1.0, "highest_filled_and_lowest_empty_level_on_the_mesh_from_the_vacuum_eV": [-4.21, -3.11], "binding_within_the_cluster_lifted_off_and_frozen_eV": 6.76, "binding_of_that_frozen_cluster_to_the_slab_eV": 15.76, "distance_to_its_periodic_image_ang": 6.8, "atoms_from_its_middle_ang": ["Al -0.12 -0.19 0.22", "Al -0.09 2.98 -0.11", "Al 2.49 -1.71 -0.01", "Al -2.69 2.26 -0.10", "Al 0.41 -3.34 -0.01"], "nearest_slab_atoms_ang": ["N -0.88 -3.21 -1.28", "N 3.05 -2.90 -1.29", "N 0.79 0.49 -1.28", "N -3.36 0.92 -1.29", "N -0.91 4.27 -1.30", "Si 2.12 -4.41 -1.28", "Si 2.53 0.34 -1.25", "Si -1.56 -1.63 -1.22", "Si -4.15 3.99 -1.21", "Si 2.15 3.39 -1.24", "Si -2.92 1.74 -2.79", "Si -0.45 3.49 -2.81", "Si 3.67 -2.08 -2.71", "N -1.19 1.92 -2.65", "Si -0.51 -4.14 -2.72", "N 1.23 3.24 -2.79", "N -3.57 3.31 -2.78", "Si -0.14 0.51 -2.74", "N 2.99 -0.47 -2.75", "N 1.22 -4.36 -2.79", "N -1.22 -0.85 -2.76"]}, "heaped": {"shape": "three-dimensional", "raised_atoms": 1, "distances_between_neighbours_ang": [2.48, 2.5, 2.59, 2.83, 2.87, 3.38], "each_atom's_nearest_in_the_slab_ang": ["Si 3.03, N 3.42", "N 1.90", "N 1.86", "N 1.87", "N 2.08, N 2.14, N 2.19"], "heights_over_the_clean_slab's_highest_atom_but_H_ang": [2.61, 1.27, 1.03, 1.2, 0.5], "largest_move_of_a_slab_atom_but_H_ang": 0.5, "atoms'_Hirshfeld_moments_muB": [0.0, 0.0, 0.0, 0.0, 0.2], "moment_of_the_cell_muB": 1.0, "highest_filled_and_lowest_empty_level_on_the_mesh_from_the_vacuum_eV": [-4.82, -3.71], "binding_within_the_cluster_lifted_off_and_frozen_eV": 7.6, "binding_of_that_frozen_cluster_to_the_slab_eV": 14.24, "distance_to_its_periodic_image_ang": 7.1, "atoms_from_its_middle_ang": ["Al -0.62 0.50 1.29", "Al 1.29 -0.35 -0.05", "Al -1.89 -1.48 -0.29", "Al -2.51 1.32 -0.12", "Al 3.73 0.01 -0.82"], "nearest_slab_atoms_ang": ["N -3.24 -1.59 -1.56", "N -1.62 2.05 -1.59", "N 0.88 -1.41 -1.58", "N 4.91 -1.55 -1.54", "N 3.32 1.97 -1.58", "N 3.05 -0.31 -2.88", "Si -0.25 -2.73 -1.50", "Si -4.01 -0.02 -1.52", "Si 3.77 1.30 -3.10", "Si 0.05 1.69 -1.42", "Si 4.03 -1.76 -3.01", "Si 1.28 -0.55 -2.99", "Si 6.38 1.19 -1.57", "Si -2.56 2.10 -3.02", "N 5.45 1.05 -3.08", "Si -2.87 -2.54 -2.96", "N -1.13 -2.78 -3.04", "N -3.61 0.73 -3.06", "N 0.59 1.04 -3.00"]}}, "lone_adatom": {"binding_against_the_free_atom_eV": {"r²SCAN+rVV10": 5.18, "PBEsol": 4.87, "rev-vdW-DF2": 4.49}, "in_r²SCAN+rVV10": {"each_atom's_nearest_in_the_slab_ang": ["N 1.87, N 1.87, N 1.87"], "heights_over_the_clean_slab's_highest_atom_but_H_ang": [-0.25], "largest_move_of_a_slab_atom_but_H_ang": 0.54, "bader_charge_e": 2.46, "atoms'_Hirshfeld_moments_muB": [0.1], "moment_of_the_cell_muB": 3.0, "highest_filled_and_lowest_empty_level_on_the_mesh_from_the_vacuum_eV": [-5.35, -3.2]}}, "free_atom's_unpaired_electrons": {"r²SCAN+rVV10": 1.0, "PBEsol": 1.0, "rev-vdW-DF2": 1.0, "HSE06+D3(BJ)": 1.0}, "bulk_metal_cohesive_energy_eV": {"r²SCAN+rVV10": 3.74, "PBEsol": 3.81, "rev-vdW-DF2": 3.35}, "clean_slab_in_r²SCAN+rVV10": {"band_edges_from_the_vacuum_on_a_3x3_mesh_through_Gamma_eV": [-6.19, -3.34]}, "other_runs": "Those of the lone adatom, the clean slab and the other references are in this pair's record of two atoms, and each smaller cluster's in its own.", "notes_on_the_results": {"doubts": ["The program questioned the state or energy of the lone adatom in r²SCAN+rVV10 (unconfirmed_state) and the lone adatom in HSE06+D3(BJ) (unconfirmed_state)."]}, "run_times": ["relaxations with a learned potential, and not DFT, 5 runs (128 atoms): 1 to 31 s each on one shared H100.", "search for a cluster's structures on the learned potential PET-MAD-S v1.6.0 (128 atoms): 1,341 s on 8 vCPUs (AMD EPYC).", "search for a cluster's structures on the learned potential PET-OMat-S v1.0.0 (128 atoms): 502 s on 8 vCPUs (Intel Xeon).", "r²SCAN+rVV10 points of a first look at a cluster, in the DFT code, 10 runs (128 atoms): 80 to 273 s each on 8 vCPUs (AMD EPYC, Intel Xeon).", "r²SCAN+rVV10 points of a first look at a cluster (first steps chosen on PET-MAD-S v1.6.0, corrected to them), in the DFT code, 5 runs (128 atoms): 108 to 417 s each on 8 vCPUs (AMD EPYC, Intel Xeon).", "r²SCAN+rVV10 points of a first look at a cluster (first steps chosen on PET-OMat-S v1.0.0, corrected to them), in the DFT code, 6 runs (128 atoms): 112 to 334 s each on 8 vCPUs (AMD EPYC, AMD EPYC 9755, Intel Xeon).", "r²SCAN+rVV10 points that relax a cluster, in the DFT code, 2 runs (128 atoms): 45 to 49 s each on 8 vCPUs (AMD EPYC, AMD EPYC 9755).", "r²SCAN+rVV10 points that relax a cluster, with the search for lower states, in the DFT code, 2 runs (128 atoms): 294 to 1,224 s each on 16 vCPUs (Intel Xeon).", "PBEsol points that relax a cluster, with the search for lower states, in the DFT code, 2 runs (128 atoms): 263 to 310 s each on 16 vCPUs (AMD EPYC).", "rev-vdW-DF2 points that relax a cluster, with the search for lower states, in the DFT code, 2 runs (128 atoms): 384 to 759 s each on 16 vCPUs (AMD EPYC, Intel Xeon).", "r²SCAN+rVV10 single points of a cluster lifted off its slab, with the search for lower states, in the DFT code, 2 runs (5 atoms): 181 to 268 s each on 8 vCPUs (AMD EPYC 9755)."]}